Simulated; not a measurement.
{"reaction": "RhF6 + GeH4 → RhHF5 + GeH3F", "what": "Exchange of ligands in the gas: F on Rh changes places with H on the Ge of GeH4.", "about": "One reaction of two uncharged molecules in the gas. The first is a precursor for atomic layer or chemical vapour deposition, a fragment of one or the product of its earlier exchanges, and the other a co-reactant, etchant, by-product or radical that it may meet. Such reactions run where doses overlap, and are only analogues of those on a surface. The reaction was listed by rule, so the same pair may react faster in another way, and its molecules may never have been made. Each is taken as a monomer, though some, such as BH3 and many of Al's, dimerise. Formulas show which atoms are joined, and no multiple bonds.", "method": {"program": "PySCF 2.15.1, in Gaussian basis sets with density fitting. Elements beyond Kr have scalar-relativistic core potentials, and lighter ones no relativity.", "search": "The learned potential OrbMol-v2 searched each molecule's shapes, conformers and spins. It sought the path from random guesses with the bonds half made, and by drawing the free molecules together, and followed each saddle down on both sides. Isomers of one complex are taken to interconvert freely.", "structures": "The lowest few forms of each molecule and the lowest path's saddles were relaxed in ωB97X-D3(BJ), in def2-TZVP with def2-SVP on C and H. So were that path's intermediates, and the reactants' complex and the deepest one where the potential binds them by over 34 kJ/mol, in one whole spin. That functional also gave the harmonic vibrations (by finite differences), the dipoles, the Mayer bond orders and the Hirshfeld charges, whose free atoms are spherical, spin-restricted Hartree–Fock ones.", "energies": "Single points on those structures in def2-TZVPD, with no counterpoise correction. ωB97M-V is the main method, and each molecule has the spin that is lowest in it. Open shells are unrestricted, and so is a singlet saddle, pair's complex or molecule with a partly filled d shell, where ωB97X-D3(BJ) finds that lower. Those states were tested for stability only in that functional, from which the others start. The d⁰ molecules of Cr, Ru and Os were tested too, unless a doubt says otherwise, but are taken as open shells only where all four functionals prefer that by 8 kJ/mol or more, since exact exchange favours it. Other singlet molecules are restricted and untested. r²SCAN has no exact exchange, and usually puts barriers too low. Spin–orbit coupling is left out, but for the levels of free O, OH and halogen atoms, which are from separate first-order PBE0 runs in our DFT code.", "CCSD(T)": "On restricted Hartree–Fock orbitals with a frozen core, in def2-TZVPP, plus MP2's change on going to def2-QZVPP. It isn't extrapolated to a complete basis. Transition metals' outer s and p shells, and the d shells of Ga to Br and In to I, are correlated in these valence bases with no counterpoise correction, which overbinds their saddles and complexes (by up to 26 kJ/mol, or 39%, in a few tests in MP2).", "thermal_terms": "Ideal gases at 1 bar, of rigid rotors with unscaled harmonic vibrations, each in one conformer. The entropy of modes under about 100 cm⁻¹ is damped by Grimme's formula. All the methods share these terms."}, "known_errors": ["Against measurements on small molecules, ωB97M-V missed three of our five marks. Its reaction enthalpies are off by 7 kJ/mol on average (8%) in 27 cases with no transition metal, which passed, and by 20 (24%) in 14 with one, which missed. Its 16 rates of abstraction are off threefold on average, which passed. Its 12 other rates are off twentyfold, and their changes between like cases by 106%, which missed. The worst are its only two of transition metals: Ti(NMe2)4 with NH3 is ten million times too slow, for no known reason, and Fe(CO)4 with H2, which changes spin, 20,000 times too fast. Its 20 activation energies are off by 7 kJ/mol (42%), which missed. In that order CCSD(T), which lacks that Ti case, is off by 6%, 16%, elevenfold, eightfold and 21%. Four more cases have no calculated rate. Nearly all the rates are of silanes and germanes, and none is of Mo, W, Ru, Rh or Ir, nor of an exchange between centres, a silylation, an addition to an oxo or a transfer of O.", "In 47 random cases with a rate, most of them small, a separate search from other random starts gave one over ten times higher in 1 (2%), by 300,000 times, and over ten times lower in 2.", "DFT refines only the potential's lowest saddle for a stage, unless that fails. "], "molecules": {"RhF6": {"spin": "quartet", "reacting_bonds": ["Rh–F 1.81 Å, order 0.90"], "charges_e": ["Rh +1.05"], "dipole_D": 0.0, "symmetry_number": 24}, "GeH4": {"spin": "singlet", "reacting_bonds": ["Ge–H 1.53 Å, order 0.96"], "charges_e": ["Ge +0.24"], "dipole_D": 0.0, "symmetry_number": 12}, "RhHF5": {"spin": "quartet", "other_spins_over_it_kJ_mol": {"doublet, as one determinant that mixes spins (⟨S²⟩ is 1.76 in ωB97M-V), so the pure spin's gap can be far from this": {"ωB97M-V": 28.7, "PW6B95-D3(BJ)": 49.9, "PBE0-D3(BJ)": 57.0, "r²SCAN-D4": 146.2}}, "reacting_bonds": ["Rh–H 1.55 Å, order 0.82"], "charges_e": ["Rh +0.92"], "dipole_D": 2.24, "symmetry_number": 1}, "GeH3F": {"spin": "singlet", "reacting_bonds": ["Ge–F 1.75 Å, order 0.92"], "charges_e": ["Ge +0.41"], "dipole_D": 2.18, "symmetry_number": 3}}, "reaction_enthalpy_at_298_K_kJ_mol": {"ωB97M-V": -127.3, "PW6B95-D3(BJ)": -114.8, "PBE0-D3(BJ)": -106.0, "r²SCAN-D4": -71.5, "CCSD(T)": -95.9, "range": "55.8 kJ/mol, 54% of their mean size", "signs": "agree"}, "of_which_zero_point_kJ_mol": 0.0, "reaction_entropy_at_298_K_J_mol_K": 56.1, "ωB97M-V_reaction_free_energy_at_1_bar_kJ_mol": {"100 °C": -148.0, "200 °C": -153.2, "300 °C": -158.4, "400 °C": -163.5}, "paths": [{"whole_spin": "quartet", "tries": 240, "path": "None was found, which doesn't show that the reaction is slow."}], "doubts": ["Some of these results are doubtful; see the notes after them."], "notes_on_the_results": {"doubts": ["CCSD(T) is unsure for RhHF5, whose T1 diagnostic is 0.085.", "In ωB97X-D3(BJ) RhHF5 has a doublet form at least 350 kJ/mol lower, in which a new F–H bond has formed and a ligand has left the Rh, so it may not last."]}, "run_times": ["search over shapes, conformers and spins, with the learned potential OrbMol-v2, 4 runs (5 to 7 atoms): 10 to 31 s each on 4 vCPUs (AMD EPYC, Intel Xeon).", "ωB97X-D3(BJ) relaxations and vibrations, and single points in four functionals, in PySCF, 2 runs (7 atoms): 6,149 to 8,030 s each on 16 vCPUs (AMD EPYC).", "ωB97X-D3(BJ) relaxations and vibrations, and single points in four functionals, in PySCF, 2 runs (5 atoms): 24 to 65 s each on 4 vCPUs (AMD EPYC, Intel Xeon).", "search for a reaction's path, with the learned potential OrbMol-v2, 2 runs (12 atoms): 250 to 373 s each on 16 vCPUs (AMD EPYC).", "CCSD(T) in a triple-zeta basis, and MP2 in that and a quadruple-zeta one, in PySCF, 2 runs (7 atoms): 4,445 to 5,362 s each on 16 vCPUs (AMD EPYC).", "CCSD(T) in a triple-zeta basis, and MP2 in that and a quadruple-zeta one, in PySCF, 2 runs (5 atoms): 44 to 47 s each on 4 vCPUs (AMD EPYC, Intel Xeon)."]}